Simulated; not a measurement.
{"material": "I4/mmm Gd₂BiO₂(001) on Pnma SrCaGe(001)", "family": "metals on semiconductors and insulators", "design": {"substrate": "SrCaGe", "film": "Gd2BiO2", "fit": 1}, "method": "One abrupt interface between two stoichiometric slabs in vacuum, at 0 K, with the film strained to the substrate. Indices are on the axes of each space group's standard setting. Each crystal was relaxed beforehand in r²SCAN+rVV10 in VASP. The learned potential PET-MAD ranked its faces and endings, and with D3 chose the arrangement, and but for magnetic metals and some other magnets set the film's thinning and inner displacements and each slab's far face, which DFT holds as they are. r²SCAN+rVV10 in our DFT code (PAW, 480 eV, dipole correction) relaxed up to 6 Å on each side of the interface, and the same atoms of each slab alone, for up to three pairs of endings. The values are those of the pair with the highest work of separation less the cost of its two cuts, which is the potential's less what the bare slabs gain in DFT. Band edges are those of the unstrained bulk crystals in HSE06, plus any spin–orbit shift from r²SCAN in VASP, lined up by the atoms' potentials in each slab's middle, and followed to the interface along any field there.", "check_against_measurements": {"summary": "The barriers were compared with published measurements on 249 pairs, whatever face was measured and with a pair's two barriers related by its measured gap, and were 0.45 eV off for electrons and 0.53 for holes (root mean square), with the largest misses on wide gaps. Their differences between two substrates under one metal beat predicting none, though for electrons only narrowly without the gaps of over 5 eV, but those between two metals on one substrate didn't: they were 0.44 eV off against 0.38, though 70% of those measured at 0.2 eV or more had the right sign. The works were compared with those of 62 pairs, mostly from liquid drops on ceramics or glass and then raised by 28% (the median by which the solid metals' calculated surface energies exceed their liquids' measured surface tensions), and were 0.76 J/m² too high on average, most of all on nitrides, SiC and diamond, and their differences were worse than predicting none (1.04 against 0.54 J/m²). The dipole is unchecked. Where two metals' barriers were calculated to differ by 0.65 eV or more, the measured difference was typically a third of that, so a ranking of metals is the calculation's, and may not hold in real contacts. The 25 electron barriers that were calculated at 0.6 eV or less, with 1.5 eV or more for holes, were 0.5 eV too low on average. About a fifth of the library was added after this comparison: most of its magnets, ordered alloys and semimetals, every crystal of over 24 atoms, and those with Pr, Nd or a noble gas. Eleven electron barriers with those metals, seven of them Cr's, were then 0.77 eV off, or 0.43 without Cr on BN, which was 2.2 eV too low. Three more were stopped unfinished.", "properties": {"electron barrier": {"bar": "missed, with an error in a change of substrate of 0.63 eV, against a bar of 0.40 and 1.31 for predicting no change", "least_change_taken_as_resolved": "0.65 eV"}, "hole barrier": {"bar": "missed, with an error in a change of substrate of 0.80 eV, against a bar of 0.40 and 1.71 for predicting no change", "least_change_taken_as_resolved": "0.8 eV"}}, "failed": {"a barrier's change between two metals on one substrate": "an error of 0.44 eV, against a bar of 0.40 and 0.38 for predicting no change", "work of separation": "an error in a change of 1.04 J/m², against a bar of 0.45 and 0.54 for predicting no change"}}, "known_limit": "Against measurements of liquid metals on crystals with a gap, this method's works of separation did worse than predicting no change. They are those of ideal, clean faces, and can be many times the measured ones, above all on diamond, SiC and nitrides. Where our DFT code holds a lanthanide's 4f shell in the core, it uses pslibrary's PAW files with an added f projector. That projector was set by agreement with VASP, so a repeat in VASP isn't wholly independent.", "warnings": ["The 4f electrons of Gd are held in the core, as for a trivalent atom, by pslibrary's PAW files with an added f projector that was set by agreement with VASP.", "Nothing tests how far the two crystals would react in time, or whether this interface could be grown. Other faces, endings or oxygen contents can give very different values."], "substrate": {"formula": "SrCaGe", "space_group": "Pnma", "lattice_lengths_A": [8.089, 4.923, 9.116], "face": "(001)", "cells_in_the_ending": 1, "outer_planes_before_relaxing": "Sr, CaGe at 0.8 Å, CaGe at 2.5 Å", "on_the_relaxed_bare_face": "each element's outermost atom lies at a depth of 0.0 Å for Sr, 0.8 Å for Ca and 0.8 Å for Ge", "hse06_gap_eV": 0.86, "r2scan_rvv10_gap_without_spin_orbit_coupling_eV": 0.73, "spin_orbit_coupling_included": true, "bare_ionisation_energy_eV": 2.68, "bare_electron_affinity_eV": 1.83}, "film": {"formula": "Gd2BiO2", "space_group": "I4/mmm", "lattice_lengths_A": [3.882, 3.882, 13.511], "face": "(001)", "cells_in_the_ending": 1, "outer_planes_before_relaxing": "Bi, Gd at 2.3 Å", "on_the_relaxed_bare_face": "each element's outermost atom lies at a depth of 0.0 Å for Bi, 2.7 Å for Gd and 3.7 Å for O", "note": "The lattice lengths are the unstrained crystal's, and the bare levels the strained film's.", "bare_work_function_eV": 4.63}, "fit": "8 cells of Gd₂BiO₂(001) on 3 of SrCaGe(001), with [010] along [100], in 119.5 Å² and 170 atoms; the film is strained by +4.2% and −4.9% in the plane and +0.2% along its normal", "values": {"electron_barrier_eV": 0.62, "hole_barrier_eV": 0.24, "work_of_separation_J_per_m2": 1.51, "shortest_distance_across_A": 2.73, "interface_dipole_eV": 2.18}, "standard_errors": {}, "definitions": {"electron_barrier_eV": "The substrate's conduction edge less the Fermi level.", "hole_barrier_eV": "The Fermi level less the substrate's valence edge.", "work_of_separation_J_per_m2": "The energy to part the interface into two relaxed slabs, with the film still strained.", "shortest_distance_across_A": "The shortest distance between an atom of the substrate and one of the film.", "interface_dipole_eV": "How far joining raises the film's levels against the substrate's, from where a common vacuum level puts them."}, "search": ["the learned potential PET-MAD, with D3's dispersion, relaxed 32 placings of 2 pairs of endings, and has a work of separation of 1.51 J/m² for this one", "SrCaGe ends, before relaxing and in one cell of its face, in Sr, CaGe at 0.8 Å, CaGe at 2.5 Å", "Gd₂BiO₂ ends, before relaxing and in one cell of its face, in Bi, Gd at 2.3 Å", "the potential has no spin, and was given Y in place of Gd"], "other_endings": ["in the same DFT with Gd₂BiO₂ ending in Gd, O₂ at 1.1 Å, Gd at 2.3 Å, which ranks 0.49 J/m² behind: electron barrier 0.37 eV, hole barrier 0.49 eV, dipole +1.71 eV and work of separation 1.15 J/m², with a bare work function of 3.90 eV for Gd₂BiO₂ and Gd–Ge nearest across (its joined cell's furthest atom, of Sr, moved 0.44 Å)"], "bonding": "shortest distance across 2.73 Å (Bi–Ge, the film's atom first); contacts within 1.17 times their covalent radii and 0.7 Å of both atoms' shortest: Bi–Ge 3.3 per nm² at 2.73–2.86 Å, Bi–Ca 3.3 per nm² at 3.12–3.25 Å, Bi–Sr 6.7 per nm² at 3.15–3.55 Å", "structure": {"cell_A": [[0.0, 8.089, 0.0], [-14.768, 0.0, 0.0], [0.0, 0.0, 48.0]], "symbols": "Sr Ge Ca Ca Ge Sr Sr Ge Ca Ca Ge Sr Sr Ge Ca Ca Ge Sr Sr Ge Ca Ca Ge Sr Sr Ge Ca Ca Ge Sr Sr Ge Ca Ca Ge Sr Sr Ge Ca Ca Ge Sr Sr Ge Ca Ca Ge Sr Sr Ge Ca Ca Ge Sr Sr Ge Ca Ca Ge Sr Sr Ge Ca Ca Ge Sr Sr Ge Ca Ca Ge Sr Sr Ge Ca Ca Ge Sr Sr Ge Ca Ca Ge Sr Sr Ge Ca Ca Ge Sr Gd O O Gd Bi Gd O O Gd Bi Gd O O Gd Bi Gd O O Gd Bi Gd O O Gd Bi Gd O O Gd Bi Gd O O Gd Bi Gd O O Gd Bi Gd O O Gd Bi Gd O O Gd Bi Gd O O Gd Bi Gd O O Gd Bi Gd O O Gd Bi Gd O O Gd Bi Gd O O Gd Bi Gd O O Gd Bi", "substrate_atoms": 90, "positions_from_the_learned_potential_A": [[-6.15, 3.72, 6.9], [-8.62, 1.97, 7.74], [-8.62, 7.1, 7.72], [-6.15, 1.13, 9.2], [-6.16, 6.14, 9.34], [-8.62, 3.94, 10.13], [-8.61, 7.97, 11.41], [-6.15, 2.16, 12.09], [-6.15, 5.24, 12.38], [-8.61, 2.85, 13.74], [-8.61, 5.93, 14.03], [-6.15, 0.17, 14.69], [-6.15, 4.22, 15.98], [-8.61, 1.89, 16.65], [-8.61, 6.89, 16.94], [-6.15, 1.19, 18.29], [-6.15, 6.2, 18.58], [-8.61, 3.87, 19.25], [-8.61, 7.91, 20.54], [-6.15, 2.16, 21.21], [-6.15, 5.24, 21.5], [-8.61, 2.85, 22.85], [-8.61, 5.93, 23.14], [-6.15, 0.2, 23.82], [-6.15, 4.04, 25.16], [-8.61, 1.86, 25.75], [-8.55, 6.96, 26.13], [-6.15, 1.15, 27.71], [-6.15, 6.04, 27.76], [-9.0, 3.96, 28.31], [-1.23, 3.72, 6.9], [-3.69, 1.97, 7.74], [-3.7, 7.1, 7.72], [-1.23, 1.13, 9.2], [-1.24, 6.14, 9.34], [-3.69, 3.94, 10.13], [-3.69, 7.97, 11.41], [-1.23, 2.16, 12.09], [-1.23, 5.24, 12.38], [-3.69, 2.85, 13.74], [-3.69, 5.93, 14.03], [-1.23, 0.17, 14.69], [-1.23, 4.22, 15.98], [-3.69, 1.89, 16.65], [-3.69, 6.89, 16.94], [-1.23, 1.19, 18.29], [-1.23, 6.2, 18.58], [-3.69, 3.87, 19.25], [-3.69, 7.91, 20.54], [-1.23, 2.16, 21.21], [-1.23, 5.24, 21.5], [-3.69, 2.85, 22.85], [-3.69, 5.93, 23.14], [-1.26, 0.15, 23.84], [-1.2, 4.06, 25.03], [-3.7, 1.86, 25.75], [-3.76, 6.96, 26.13], [-1.18, 0.97, 27.54], [-1.19, 6.05, 27.31], [-3.3, 3.96, 28.32], [-11.07, 3.72, 6.9], [-13.54, 1.97, 7.74], [-13.54, 7.1, 7.72], [-11.08, 1.13, 9.2], [-11.08, 6.14, 9.34], [-13.54, 3.94, 10.13], [-13.54, 7.97, 11.41], [-11.08, 2.16, 12.09], [-11.08, 5.24, 12.38], [-13.54, 2.85, 13.74], [-13.54, 5.93, 14.03], [-11.08, 0.17, 14.69], [-11.08, 4.22, 15.98], [-13.54, 1.89, 16.65], [-13.54, 6.89, 16.94], [-11.08, 1.19, 18.29], [-11.08, 6.2, 18.58], [-13.54, 3.87, 19.25], [-13.54, 7.91, 20.54], [-11.08, 2.16, 21.21], [-11.08, 5.24, 21.5], [-13.54, 2.85, 22.85], [-13.54, 5.93, 23.14], [-11.04, 0.15, 23.84], [-11.1, 4.06, 25.03], [-13.54, 1.86, 25.73], [-13.54, 6.95, 25.95], [-11.13, 0.97, 27.53], [-11.12, 6.05, 27.31], [-13.54, 4.07, 28.32], [-2.46, 0.21, 41.1], [-0.62, 0.21, 40.04], [-2.46, 2.23, 40.23], [-0.62, 2.23, 38.91], [-2.46, 0.21, 36.87], [-4.29, 6.25, 34.73], [-2.47, 2.23, 33.59], [-0.6, 0.22, 33.64], [-2.49, 0.26, 32.53], [-4.55, 6.43, 30.18], [-13.54, 0.21, 41.1], [-11.69, 0.21, 40.04], [-13.54, 2.23, 40.23], [-11.7, 2.23, 38.91], [-13.54, 0.21, 36.87], [-0.6, 6.28, 34.64], [-13.54, 2.23, 33.5], [-11.72, 0.22, 33.64], [-13.55, 0.27, 32.42], [-0.92, 6.44, 30.06], [-9.85, 0.21, 41.1], [-8.0, 0.21, 40.04], [-9.85, 2.23, 40.23], [-8.0, 2.23, 38.91], [-9.84, 0.21, 36.87], [-11.72, 6.28, 34.64], [-9.85, 2.23, 33.59], [-8.03, 0.2, 33.77], [-9.83, 0.26, 32.54], [-11.39, 6.44, 30.06], [-6.15, 0.21, 41.1], [-4.31, 0.21, 40.04], [-6.15, 2.23, 40.23], [-4.31, 2.23, 38.91], [-6.15, 0.21, 36.87], [-8.03, 6.25, 34.73], [-6.16, 2.23, 33.65], [-4.28, 0.2, 33.77], [-6.16, 0.2, 32.65], [-7.77, 6.43, 30.18], [-2.46, 4.25, 41.1], [-0.62, 4.25, 40.04], [-2.46, 6.27, 40.23], [-0.62, 6.27, 38.91], [-2.46, 4.25, 36.87], [-4.3, 2.24, 34.79], [-2.46, 6.27, 33.45], [-0.61, 4.25, 33.65], [-2.48, 4.21, 32.51], [-4.55, 1.94, 30.42], [-13.54, 4.25, 41.1], [-11.69, 4.25, 40.04], [-13.54, 6.27, 40.23], [-11.7, 6.27, 38.91], [-13.54, 4.25, 36.87], [-0.6, 2.24, 34.71], [-13.54, 6.29, 33.37], [-11.71, 4.25, 33.65], [-13.54, 4.21, 32.44], [-0.83, 2.29, 30.34], [-9.85, 4.25, 41.1], [-8.0, 4.25, 40.04], [-9.85, 6.27, 40.23], [-8.0, 6.27, 38.91], [-9.84, 4.25, 36.87], [-11.71, 2.23, 34.71], [-9.85, 6.27, 33.45], [-8.01, 4.24, 33.7], [-9.84, 4.21, 32.51], [-11.48, 2.28, 30.34], [-6.15, 4.25, 41.1], [-4.31, 4.25, 40.04], [-6.15, 6.27, 40.23], [-4.31, 6.27, 38.91], [-6.15, 4.25, 36.87], [-8.01, 2.24, 34.78], [-6.16, 6.24, 33.58], [-4.3, 4.24, 33.7], [-6.16, 4.21, 32.56], [-7.76, 1.94, 30.42]], "relaxed_positions_A": [[-6.15, 3.72, 6.9], [-8.62, 1.97, 7.74], [-8.62, 7.1, 7.72], [-6.15, 1.13, 9.2], [-6.16, 6.14, 9.34], [-8.62, 3.94, 10.13], [-8.61, 7.97, 11.41], [-6.15, 2.16, 12.09], [-6.15, 5.24, 12.38], [-8.61, 2.85, 13.74], [-8.61, 5.93, 14.03], [-6.15, 0.17, 14.69], [-6.15, 4.22, 15.98], [-8.61, 1.89, 16.65], [-8.61, 6.89, 16.94], [-6.15, 1.19, 18.29], [-6.15, 6.2, 18.58], [-8.61, 3.87, 19.25], [-8.61, 7.91, 20.54], [-6.15, 2.16, 21.21], [-6.15, 5.24, 21.5], [-8.61, 2.85, 22.85], [-8.61, 5.93, 23.14], [-6.15, 0.2, 23.79], [-6.15, 4.04, 25.14], [-8.61, 1.84, 25.74], [-8.54, 6.96, 26.12], [-6.15, 1.16, 27.7], [-6.15, 6.02, 27.85], [-9.02, 3.91, 28.3], [-1.23, 3.72, 6.9], [-3.69, 1.97, 7.74], [-3.7, 7.1, 7.72], [-1.23, 1.13, 9.2], [-1.24, 6.14, 9.34], [-3.69, 3.94, 10.13], [-3.69, 7.97, 11.41], [-1.23, 2.16, 12.09], [-1.23, 5.24, 12.38], [-3.69, 2.85, 13.74], [-3.69, 5.93, 14.03], [-1.23, 0.17, 14.69], [-1.23, 4.22, 15.98], [-3.69, 1.89, 16.65], [-3.69, 6.89, 16.94], [-1.23, 1.19, 18.29], [-1.23, 6.2, 18.58], [-3.69, 3.87, 19.25], [-3.69, 7.91, 20.54], [-1.23, 2.16, 21.21], [-1.23, 5.24, 21.5], [-3.69, 2.85, 22.85], [-3.69, 5.93, 23.14], [-1.27, 0.17, 23.81], [-1.21, 4.07, 25.01], [-3.7, 1.84, 25.74], [-3.77, 6.96, 26.11], [-1.15, 0.96, 27.54], [-1.19, 6.04, 27.31], [-3.29, 3.91, 28.3], [-11.07, 3.72, 6.9], [-13.54, 1.97, 7.74], [-13.54, 7.1, 7.72], [-11.08, 1.13, 9.2], [-11.08, 6.14, 9.34], [-13.54, 3.94, 10.13], [-13.54, 7.97, 11.41], [-11.08, 2.16, 12.09], [-11.08, 5.24, 12.38], [-13.54, 2.85, 13.74], [-13.54, 5.93, 14.03], [-11.08, 0.17, 14.69], [-11.08, 4.22, 15.98], [-13.54, 1.89, 16.65], [-13.54, 6.89, 16.94], [-11.08, 1.19, 18.29], [-11.08, 6.2, 18.58], [-13.54, 3.87, 19.25], [-13.54, 7.91, 20.54], [-11.08, 2.16, 21.21], [-11.08, 5.24, 21.5], [-13.54, 2.85, 22.85], [-13.54, 5.93, 23.14], [-11.04, 0.17, 23.82], [-11.1, 4.07, 25.01], [-13.54, 1.85, 25.72], [-13.54, 6.94, 25.92], [-11.15, 0.96, 27.54], [-11.12, 6.04, 27.31], [-13.54, 4.03, 28.32], [-2.47, 0.21, 41.15], [-0.62, 0.21, 40.09], [-2.47, 2.23, 40.28], [-0.63, 2.24, 38.96], [-2.47, 0.21, 36.92], [-4.28, 6.26, 34.81], [-2.46, 2.24, 33.62], [-0.59, 0.23, 33.65], [-2.49, 0.28, 32.53], [-4.48, 6.47, 30.12], [-13.54, 0.21, 41.15], [-11.7, 0.21, 40.09], [-13.54, 2.23, 40.28], [-11.7, 2.24, 38.96], [-13.54, 0.21, 36.92], [-0.6, 6.29, 34.7], [-13.54, 2.24, 33.51], [-11.72, 0.23, 33.65], [-13.54, 0.28, 32.39], [-1.02, 6.38, 30.02], [-9.85, 0.21, 41.15], [-8.01, 0.21, 40.09], [-9.85, 2.23, 40.28], [-8.01, 2.24, 38.96], [-9.85, 0.21, 36.92], [-11.72, 6.29, 34.7], [-9.85, 2.24, 33.62], [-8.04, 0.2, 33.8], [-9.83, 0.28, 32.53], [-11.3, 6.38, 30.02], [-6.16, 0.21, 41.15], [-4.31, 0.21, 40.09], [-6.16, 2.23, 40.28], [-4.32, 2.24, 38.96], [-6.16, 0.21, 36.92], [-8.03, 6.26, 34.81], [-6.16, 2.24, 33.7], [-4.28, 0.21, 33.8], [-6.16, 0.22, 32.67], [-7.83, 6.48, 30.12], [-2.47, 4.26, 41.15], [-0.62, 4.26, 40.09], [-2.47, 6.28, 40.28], [-0.63, 6.28, 38.96], [-2.47, 4.26, 36.92], [-4.29, 2.24, 34.88], [-2.46, 6.28, 33.46], [-0.6, 4.26, 33.67], [-2.47, 4.21, 32.52], [-4.57, 1.96, 30.42], [-13.54, 4.26, 41.15], [-11.7, 4.26, 40.09], [-13.54, 6.28, 40.28], [-11.7, 6.28, 38.96], [-13.54, 4.26, 36.92], [-0.59, 2.24, 34.79], [-13.54, 6.3, 33.36], [-11.71, 4.26, 33.67], [-13.54, 4.21, 32.43], [-0.86, 2.31, 30.34], [-9.85, 4.26, 41.15], [-8.01, 4.26, 40.09], [-9.85, 6.28, 40.28], [-8.01, 6.28, 38.96], [-9.85, 4.26, 36.92], [-11.72, 2.24, 34.79], [-9.85, 6.28, 33.46], [-8.02, 4.25, 33.73], [-9.84, 4.21, 32.52], [-11.46, 2.31, 30.34], [-6.16, 4.26, 41.15], [-4.31, 4.26, 40.09], [-6.16, 6.28, 40.28], [-4.32, 6.28, 38.96], [-6.16, 4.26, 36.92], [-8.02, 2.24, 34.88], [-6.16, 6.25, 33.6], [-4.3, 4.25, 33.73], [-6.16, 4.2, 32.59], [-7.75, 1.96, 30.42]], "largest_force_eV_per_A": 0.052}, "run_times": ["structure search with the learned potential PET-MAD and D3 (170 atoms): 200 s on 16 vCPUs (AMD EPYC).", "r²SCAN+rVV10 potentials and edges of a bulk crystal in our DFT code (12 atoms): 16 s on 16 vCPUs (AMD EPYC).", "HSE06 band edges of a bulk crystal in our DFT code (12 atoms): 9 s on 16 vCPUs (AMD EPYC).", "r²SCAN+rVV10 relaxation of a slab in our DFT code, 4 runs (80 to 170 atoms): 445 to 8,626 s each on 16 vCPUs (Intel Xeon).", "r²SCAN+rVV10 single point of a slab in our DFT code, 2 runs (170 atoms): 2,210 to 2,240 s each on 60 vCPUs (Intel Xeon).", "r²SCAN+rVV10 relaxation of a slab in our DFT code (90 atoms): 94 s on 16 vCPUs (Intel Xeon).", "r²SCAN+rVV10 single point of a slab in our DFT code (90 atoms): 109 s on 16 vCPUs (Intel Xeon).", "r²SCAN+rVV10 single point of a slab in our DFT code, 2 runs (80 atoms): 244 to 392 s each on 16 vCPUs (Intel Xeon)."]}